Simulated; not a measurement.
{"formula": "Ra2GdAg5S6", "space_group": "C2/m", "property": "band gap", "method": {"name": "HSE06, without phonons or spin–orbit coupling, but for the values that name the coupling", "program": "dft", "known_error": "In our tests on 80 compounds of Cu or Ag, HSE06 missed the measured gap by 0.35 eV on average, and was usually too narrow."}, "notes": ["Whether the gap is direct is judged in the zone of the magnetic cell, which is twice as large as the crystal's primitive cell and folds its bands.", "That is with the moments along c, and is only an estimate, since a magnet's band edges may be other states in the two methods.", "The remaining notes are on the crystal's structure and ground state.", "Nearly all the compounds of Ra from which the hull is built are copies of like elements' compounds, so a missing competing phase is likelier than usual.", "r²SCAN can choose the wrong magnetic order, or give one to a crystal that really has none."], "structure": {"cell": {"a": 14.159, "b": 4.266, "c": 11.206, "beta": 94.17}, "sites": [["Ag", "2a", 0, 0, 0], ["Ag", "4i", 0.0219, 0, 0.2528], ["Ag", "4i", 0.3614, 0, 0.0412], ["Ra", "4i", 0.2514, 0, 0.7091], ["Gd", "2d", 0, 0.5, 0.5], ["S", "4i", 0.1244, 0, 0.4524], ["S", "4i", 0.1582, 0, 0.0927], ["S", "4i", 0.4193, 0, 0.2641]], "relaxed_in": "r²SCAN", "starting_structure": "a guess, made by putting other elements into another crystal's structure, with its cell estimated from like compounds, by learned potentials and a fit to DFT's volumes"}, "values": {"band_gap_eV": 2.3, "gap_type": "direct", "least_direct_gap_eV": 2.3, "band_gap_with_spin_orbit_eV": 2.29}, "ground_state": {"method": "r²SCAN", "program": "dft", "energy_above_hull_meV_per_atom": 0, "band_gap_eV": 1.75, "band_gap_with_spin_orbit_eV": 1.74, "magnetic_order": "antiferromagnetic"}, "notes_on_the_results": {"notes": ["The gap with spin–orbit coupling is HSE06's, less the 0.01 eV that the coupling takes from the gap in r²SCAN on this structure."]}, "run_times": {"this_property": ["HSE06 single point with band energies (28 atoms, 8 k-points, bands at 3 k-points, spin-polarised): 1.8 min on 32 vCPUs (Intel Xeon)."]}}